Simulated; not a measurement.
{"property": "wetting of a surface by a metal: the energies of its first pseudomorphic layers", "metal": "W", "substrate": "Mo(100)", "series": ["Whole layers on Mo(100), by the metal", "Whole layers of W, by the substrate"], "slab": "The slab was cut from the bulk crystal, and its lowest 2 atoms are held. Its cell has 10 atoms.", "method": "Plane-wave PAW DFT, with a dipole correction, a 15×15 k-mesh and 0.15 eV of Gaussian smearing, from which the energies are extrapolated to none. r²SCAN+rVV10 (cutoff 450 eV) chose the structures. PBEsol (420 eV), rev-vdW-DF2 (420 eV) and RPBE (420 eV) relaxed those again wherever they give a value, with no wider search. Each of these has its own lattice constant. In the DFT code each final energy had a search for lower electronic states with collinear spins, which doesn't try every magnetic order. There is no spin–orbit, zero-point or thermal term, and no vibrations were calculated. The free atom is in each method's lowest state, which needn't be the real atom's.", "search": "Each layer has one atom in the face's smallest cell. It was relaxed from each deep hollow of the best stack so far. Each method then relaxed the best again from a shifted start with no symmetry, while the other places may be saddles. The buried layer began as the first, with its atom and the substrate's top one swapped. The face's smallest cell allows nothing with a longer period, such as a slightly denser or looser layer, a dislocation, a ripple, or an alloy or antiferromagnetic order within a layer, any of which could lie lower. The clean face is unreconstructed too, which favours wetting where the real one reconstructs.", "definitions": "A layer's energy is the best stack's with it less the best without it, for each atom, over the unstrained bulk metal. If the first is negative, a whole layer is lower than large islands on this bare surface, so the metal wets it in equilibrium. If it's positive, this pseudomorphic layer alone doesn't wet.", "known_errors": "This method missed our own mark against measurements. In r²SCAN+rVV10 the first layer's sign gave the observed growth in 29 of 35 pairs, and wrongly said 'wets' in 1 and 'does not wet' in 5, while guessing that metals alone are wetted gets 29. Most of the latter misses are cobalt's. Real growth needn't be in equilibrium, and no nitride or carbide was among those pairs. On twelve of their own faces, metals' layers, which should be zero, were within 0.04 eV of it (about 1% of their cohesive energies). The smallest cell can hold a layer that isn't stable. Growing a stack layer by layer can miss a lower one. ", "doubts": ["Some of these results are doubtful; see the notes after them."], "layers'_energies_over_the_bulk_metal_eV": {"layer 1": {"r²SCAN+rVV10": 0.5, "PBEsol": 0.4, "rev-vdW-DF2": 0.38, "RPBE": 0.43}, "layer 2": {"r²SCAN+rVV10": 0.07, "PBEsol": 0.06, "rev-vdW-DF2": 0.06, "RPBE": 0.06}, "layer 3": {"r²SCAN+rVV10": -0.01, "PBEsol": -0.02, "rev-vdW-DF2": -0.02, "RPBE": -0.02}}, "agreement_on_the_sign": {"layer 1": "all 4 methods agree", "layer 2": "all 4 methods agree", "layer 3": "too close to tell, as a value is within 0.04 eV of zero"}, "first_layer's_change_of_the_surface_energy_J_per_m2": {"r²SCAN+rVV10": 0.81, "PBEsol": 0.66, "rev-vdW-DF2": 0.62, "RPBE": 0.69}, "first_layer's_binding_against_free_atoms_eV": {"r²SCAN+rVV10": 7.85, "PBEsol": 8.74, "rev-vdW-DF2": 8.35, "RPBE": 7.22}, "first_layer_buried_under_the_substrate's_top_layer_over_lying_on_it_eV": {"r²SCAN+rVV10": -0.51, "PBEsol": -0.44, "rev-vdW-DF2": -0.42, "RPBE": -0.46}, "free_atom's_unpaired_electrons": {"r²SCAN+rVV10": 6.0, "PBEsol": 6.0, "rev-vdW-DF2": 6.0, "RPBE": 6.0}, "bulk_metal_cohesive_energy_eV": {"r²SCAN+rVV10": 8.35, "PBEsol": 9.14, "rev-vdW-DF2": 8.73, "RPBE": 7.65}, "in_r²SCAN+rVV10": {"surface_cell_ang": [[3.143, 0.0], [0.0, 3.143]], "bulk_metal": "bcc, with a = 3.162 Å", "principal_strains_of_the_layers_percent": {"against its own bcc (100)": [-0.6, -0.6]}, "clean_slab": {"work_function_eV": 3.92}, "with 1 layer": {"neighbours_beneath_from_the_first_layer_up": ["4 Mo at 2.62 Å and 1 Mo at 3.00 Å, and straight above Mo at a depth of 3.00 Å"], "bader_charges_from_the_first_layer_up_e": [-0.18], "Hirshfeld_moments_from_the_first_layer_up_muB": [0.0], "top_layer's_d_band_centre_within_-10_to_8_eV_of_the_Fermi_level_eV": 0.19, "work_function_eV": 4.18, "atoms_ang": ["Mo 0.000 0.000 2.000", "Mo 1.572 1.572 3.572", "Mo 0.000 0.000 5.122", "Mo 1.572 1.572 6.700", "Mo 0.001 0.001 8.272", "Mo 1.573 1.573 9.848", "Mo 0.002 0.002 11.408", "Mo 1.574 1.574 12.995", "Mo 0.003 0.003 14.542", "Mo 1.574 1.574 16.165", "W 3.146 3.146 17.543"]}, "with 2 layers": {"neighbours_beneath_from_the_first_layer_up": ["4 Mo at 2.76 Å and 1 Mo at 3.17 Å, and straight above Mo at a depth of 3.17 Å", "4 W at 2.63 Å and 1 Mo at 3.04 Å, and straight above Mo at a depth of 3.04 Å"], "bader_charges_from_the_first_layer_up_e": [0.06, -0.16], "Hirshfeld_moments_from_the_first_layer_up_muB": [0.0, 0.08], "top_layer's_d_band_centre_within_-10_to_8_eV_of_the_Fermi_level_eV": 0.24, "work_function_eV": 4.23, "atoms_ang": ["Mo 0.000 0.000 2.000", "Mo 1.572 1.572 3.572", "Mo 0.000 0.000 5.133", "Mo 1.571 1.571 6.698", "Mo -0.001 -0.001 8.282", "Mo 1.571 1.571 9.840", "Mo -0.001 -0.001 11.431", "Mo 1.570 1.570 12.984", "Mo -0.002 -0.002 14.581", "Mo 1.569 1.569 16.112", "W 3.140 3.140 17.753", "W 4.712 4.712 19.154"]}, "with 3 layers": {"neighbours_beneath_from_the_first_layer_up": ["4 Mo at 2.71 Å and 1 Mo at 3.13 Å, and straight above Mo at a depth of 3.13 Å", "4 W at 2.76 Å and 1 Mo at 3.18 Å, and straight above Mo at a depth of 3.18 Å", "4 W at 2.63 Å and 1 W at 3.04 Å, and straight above W at a depth of 3.04 Å"], "bader_charges_from_the_first_layer_up_e": [0.0, 0.08, -0.15], "Hirshfeld_moments_from_the_first_layer_up_muB": [-0.01, 0.0, -0.02], "top_layer's_d_band_centre_within_-10_to_8_eV_of_the_Fermi_level_eV": 0.21, "work_function_eV": 4.21, "atoms_ang": ["Mo 0.000 0.000 2.000", "Mo 1.572 1.572 3.572", "Mo 0.000 0.000 5.127", "Mo 1.572 1.572 6.701", "Mo 0.000 0.000 8.274", "Mo 1.571 1.571 9.838", "Mo 0.000 0.000 11.417", "Mo 1.571 1.571 12.991", "Mo 0.000 0.000 14.554", "Mo 1.571 1.571 16.135", "W 3.143 3.143 17.686", "W 4.714 4.714 19.319", "W 6.286 6.286 20.728"]}, "with the buried layer": {"top_atoms_ang": ["Mo 1.573 1.573 13.001", "Mo 0.002 0.002 14.539", "W 1.574 1.574 16.174", "Mo 3.146 3.146 17.572"]}}, "notes_on_the_results": {"doubts": ["The program questioned the state or energy of the stack of 1 in r²SCAN+rVV10 (unconfirmed_state) and the buried layer in r²SCAN+rVV10 (unconfirmed_state).", "The clean slab is magnetic in r²SCAN+rVV10, which may be an artefact, and the energies there include whatever of that magnetism the metal quenches."]}, "run_times": ["r²SCAN+rVV10 relaxation of a bulk metal in the DFT code, 2 runs (1 atoms): 9 s each on 8 vCPUs (AMD EPYC).", "r²SCAN+rVV10 relaxation of a clean slab (10 atoms): 305 s on 16 vCPUs (AMD EPYC).", "r²SCAN+rVV10 relaxation of whole layers, with the search for lower states, in the DFT code, 4 runs (11 to 13 atoms): 367 to 460 s each on 8 vCPUs (AMD EPYC).", "r²SCAN+rVV10 relaxation of whole layers from a shifted start, with no symmetry, in the DFT code, 8 runs (11 to 13 atoms): 203 to 308 s each on 8 vCPUs (AMD EPYC).", "PBEsol relaxation of a bulk metal in the DFT code, 2 runs (1 atoms): 7 to 8 s each on 8 vCPUs (AMD EPYC).", "PBEsol relaxation of a clean slab (10 atoms): 18 s on 16 vCPUs (AMD EPYC).", "PBEsol relaxation of whole layers, with the search for lower states, in the DFT code, 4 runs (11 to 13 atoms): 74 to 104 s each on 8 vCPUs (AMD EPYC).", "PBEsol relaxation of whole layers from a shifted start, with no symmetry, in the DFT code, 4 runs (11 to 13 atoms): 44 to 63 s each on 8 vCPUs (AMD EPYC).", "rev-vdW-DF2 relaxation of a bulk metal in the DFT code, 2 runs (1 atoms): 7 to 12 s each on 8 vCPUs (AMD EPYC).", "rev-vdW-DF2 relaxation of a clean slab (10 atoms): 24 s on 16 vCPUs (AMD EPYC).", "rev-vdW-DF2 relaxation of whole layers, with the search for lower states, in the DFT code, 4 runs (11 to 13 atoms): 100 to 147 s each on 8 vCPUs (AMD EPYC).", "rev-vdW-DF2 relaxation of whole layers from a shifted start, with no symmetry, in the DFT code, 4 runs (11 to 13 atoms): 45 to 110 s each on 8 vCPUs (AMD EPYC, Intel Xeon).", "RPBE relaxation of a bulk metal in the DFT code, 2 runs (1 atoms): 7 s each on 8 vCPUs (AMD EPYC).", "RPBE relaxation of a clean slab (10 atoms): 20 s on 16 vCPUs (AMD EPYC).", "RPBE relaxation of whole layers, with the search for lower states, in the DFT code, 4 runs (11 to 13 atoms): 101 to 129 s each on 8 vCPUs (AMD EPYC).", "RPBE relaxation of whole layers from a shifted start, with no symmetry, in the DFT code, 4 runs (11 to 13 atoms): 40 to 88 s each on 8 vCPUs (AMD EPYC).", "r²SCAN+rVV10 single point of a clean slab, with the search for lower states, in the DFT code (10 atoms): 146 s on 16 vCPUs (AMD EPYC).", "r²SCAN+rVV10 states of a free atom in the DFT code (1 atoms): 31 s on 8 vCPUs (AMD EPYC).", "PBEsol single point of a clean slab, with the search for lower states, in the DFT code (10 atoms): 52 s on 16 vCPUs (AMD EPYC).", "PBEsol states of a free atom in the DFT code (1 atoms): 13 s on 8 vCPUs (AMD EPYC).", "rev-vdW-DF2 single point of a clean slab, with the search for lower states, in the DFT code (10 atoms): 54 s on 16 vCPUs (AMD EPYC).", "rev-vdW-DF2 states of a free atom in the DFT code (1 atoms): 30 s on 8 vCPUs (AMD EPYC).", "RPBE single point of a clean slab, with the search for lower states, in the DFT code (10 atoms): 62 s on 16 vCPUs (AMD EPYC).", "RPBE states of a free atom in the DFT code (1 atoms): 13 s on 8 vCPUs (AMD EPYC)."]}